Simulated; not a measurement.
{"formula": "Ra2CmOsO6", "space_group": "Fm-3m", "property": "Bader charges", "method": {"name": "r²SCAN, with Bader's analysis of the density", "program": "our DFT code", "known_error": "In our tests on over 100 crystals, our DFT code's and VASP's mean charges of an element differed by 0.01 e in the median, and by about 0.3 e at most, in perchlorates, where our DFT code's match a calculation with all the electrons."}, "notes": ["A Bader charge is not an oxidation state: in a salt it's usually smaller, and in an alloy it also counts how the atoms share the space.", "Our own script averages the atoms' charges, and gives any maximum of the density on a bond between two like atoms of a non-metal or metalloid to those atoms.", "The values leave out spin–orbit coupling.", "The remaining notes are on the crystal's structure and ground state.", "Nearly all the compounds of Cm and Ra from which the hull is built are copies of like elements' compounds, so a missing competing phase is likelier than usual.", "With spin–orbit coupling a gap in r²SCAN is usually too narrow, so it needn't be nearer the real one than the gap without.", "The magnetic orders were compared without spin–orbit coupling, which is strong on Os, and can change which is lowest.", "r²SCAN can choose the wrong magnetic order, or give one to a crystal that really has none."], "caution": "The crystal's structure or ground state is in some doubt; see the notes after the results.", "values": {"mean_charges_e": {"Ra": 1.62, "Cm": 2.06, "Os": 2.31, "O": -1.27}, "mean_basin_volumes_Å3": {"Ra": 25.6, "Cm": 16.1, "Os": 10.7, "O": 13.2}}, "structure": {"cell": {"a": 8.564}, "sites": [["Ra", "8c", 0.25, 0.25, 0.25], ["Cm", "4a", 0, 0, 0], ["Os", "4b", 0.5, 0.5, 0.5], ["O", "24e", 0.2691, 0, 0]], "relaxed_in": "r²SCAN", "starting_structure": "a guess, made by putting other elements into another crystal's structure, with its cell estimated from like compounds, by learned potentials and a fit to DFT's volumes"}, "ground_state": {"method": "r²SCAN", "program": "our DFT code", "energy_above_hull_meV_per_atom": 0, "magnetic_order": "ferrimagnetic"}, "notes_on_the_results": {"notes": ["The remaining notes are on the crystal's structure and ground state.", "Without a U, the gap in r²SCAN of a compound with moments on an open d shell can be several times too narrow."]}, "run_times": {"this_property": ["Our DFT code, r²SCAN single point with Bader charges (10 atoms, 6×6×6 k-mesh, spin-polarised): 39 s on 4 vCPUs (Intel Xeon)."]}}